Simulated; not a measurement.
{"series": "Adsorption of the hydrides of group 15 on bare rutile SnO₂(110)", "what_changes": "the element", "about": "These values are gathered from the members' own records, and the series may have further members that aren't given here. A pair of members is compared in the methods that have both. The methods disagree on it if two put it in opposite orders, each by more than any stated margin, and it's otherwise too close to tell if one is within that margin. Signs are counted likewise. A percentage is null where the mean size is within the margin. Agreement between methods doesn't show that they're right.", "quantities": [{"quantity": "adsorption energy, in eV", "methods_and_checks": ["Plane-wave PAW DFT, with one adsorbate in a periodic slab's cell. A learned potential proposed the poses, r²SCAN+rVV10 relaxed the best, and the other functionals took its lowest structure, which they relaxed again on metals and left as it was elsewhere, so another form may be lower in them. Each value is for the lowest structure found in which the adsorbate stays whole, counted from the clean slab and the free adsorbate, and is negative for binding. A member that reacted in every start, or in effect in its lowest structure, is missing. Reactions weren't searched for and no barrier was calculated, so a member with no remark on a lower product may be only metastable too. Members can also differ in their cell, as each one's coverage shows, and unlike surfaces in their slab's thickness and in how fully they're ended."], "members": [{"member": "NH3", "note": "0.8 per nm²; N bonded to the surface's Sn at 2.22 Å, hydrogen-bonded", "r²SCAN+rVV10": -1.98, "rev-vdW-DF2": -1.74, "RPBE-D3": -1.58, "HSE06-D3": -1.96, "ωB97M-V": -2.01}, {"member": "AsH3", "note": "0.8 per nm²; As bonded to the surface's Sn at 2.76 Å; the search also met a lower product of a reaction, at -1.82 eV in r²SCAN+rVV10; that product may have a partly filled band, so its energy may depend more than usual on the coverage; its class is unchecked against measurements; its own record has a doubt", "r²SCAN+rVV10": -1.13, "rev-vdW-DF2": -0.92, "RPBE-D3": -0.88, "HSE06-D3": -1.26, "ωB97M-V": -1.17}], "agreement": {"margin": 0.05, "all methods": {"on_each_member's_sign": {"agree": 2, "disagree": 0}, "on_each_pair's_order": {"agree": 1, "disagree": 0}}, "rev-vdW-DF2 against r²SCAN+rVV10": {"on_each_member's_sign": {"agree": 2, "disagree": 0}, "on_each_pair's_order": {"agree": 1, "disagree": 0}, "mean_difference": 0.225, "mean_absolute_difference_as_percent_of_the_mean_size": 14.5, "mean_absolute_difference_in_changes_between_members_as_percent_of_their_mean_size": 3.5}, "RPBE-D3 against r²SCAN+rVV10": {"on_each_member's_sign": {"agree": 2, "disagree": 0}, "on_each_pair's_order": {"agree": 1, "disagree": 0}, "mean_difference": 0.325, "mean_absolute_difference_as_percent_of_the_mean_size": 20.9, "mean_absolute_difference_in_changes_between_members_as_percent_of_their_mean_size": 17.6}, "HSE06-D3 against r²SCAN+rVV10": {"on_each_member's_sign": {"agree": 2, "disagree": 0}, "on_each_pair's_order": {"agree": 1, "disagree": 0}, "mean_difference": -0.055, "mean_absolute_difference_as_percent_of_the_mean_size": 4.8, "mean_absolute_difference_in_changes_between_members_as_percent_of_their_mean_size": 17.6}, "ωB97M-V against r²SCAN+rVV10": {"on_each_member's_sign": {"agree": 2, "disagree": 0}, "on_each_pair's_order": {"agree": 1, "disagree": 0}, "mean_difference": -0.035, "mean_absolute_difference_as_percent_of_the_mean_size": 2.3, "mean_absolute_difference_in_changes_between_members_as_percent_of_their_mean_size": 1.2}}}]}